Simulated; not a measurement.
{"material": "P4/nmm HfSiS(001) on Fd-3m ZnAl₂S₄(100)", "family": "metals on semiconductors and insulators", "design": {"substrate": "ZnAl2S4", "film": "HfSiS", "fit": 1}, "method": "One abrupt interface between two stoichiometric slabs in vacuum, at 0 K, with the film strained to the substrate. Indices are on the axes of each space group's standard setting. Each crystal was relaxed beforehand in r²SCAN+rVV10 in VASP. The learned potential PET-MAD ranked its faces and endings, and with D3 chose the arrangement, and but for magnetic metals and some other magnets set the film's thinning and inner displacements and each slab's far face, which DFT holds as they are. r²SCAN+rVV10 in our DFT code (PAW, 480 eV, dipole correction) relaxed up to 6 Å on each side of the interface, and the same atoms of each slab alone, for up to three pairs of endings. The values are those of the pair with the highest work of separation less the cost of its two cuts, which is the potential's less what the bare slabs gain in DFT. Band edges are those of the unstrained bulk crystals in HSE06, plus any spin–orbit shift from r²SCAN in VASP, lined up by the atoms' potentials in each slab's middle, and followed to the interface along any field there.", "check_against_measurements": {"summary": "The barriers were compared with published measurements on 249 pairs, whatever face was measured and with a pair's two barriers related by its measured gap, and were 0.45 eV off for electrons and 0.53 for holes (root mean square), with the largest misses on wide gaps. Their differences between two substrates under one metal beat predicting none, though for electrons only narrowly without the gaps of over 5 eV, but those between two metals on one substrate didn't: they were 0.44 eV off against 0.38, though 70% of those measured at 0.2 eV or more had the right sign. The works were compared with those of 62 pairs, mostly from liquid drops on ceramics or glass and then raised by 28% (the median by which the solid metals' calculated surface energies exceed their liquids' measured surface tensions), and were 0.76 J/m² too high on average, most of all on nitrides, SiC and diamond, and their differences were worse than predicting none (1.04 against 0.54 J/m²). The dipole is unchecked. Where two metals' barriers were calculated to differ by 0.65 eV or more, the measured difference was typically a third of that, so a ranking of metals is the calculation's, and may not hold in real contacts. The 25 electron barriers that were calculated at 0.6 eV or less, with 1.5 eV or more for holes, were 0.5 eV too low on average. About a fifth of the library was added after this comparison: most of its magnets, ordered alloys and semimetals, every crystal of over 24 atoms, and those with Pr, Nd or a noble gas. Eleven electron barriers with those metals, seven of them Cr's, were then 0.77 eV off, or 0.43 without Cr on BN, which was 2.2 eV too low. Three more were stopped unfinished.", "properties": {"electron barrier": {"bar": "missed, with an error in a change of substrate of 0.63 eV, against a bar of 0.40 and 1.31 for predicting no change", "least_change_taken_as_resolved": "0.65 eV"}, "hole barrier": {"bar": "missed, with an error in a change of substrate of 0.80 eV, against a bar of 0.40 and 1.71 for predicting no change", "least_change_taken_as_resolved": "0.8 eV"}}, "failed": {"a barrier's change between two metals on one substrate": "an error of 0.44 eV, against a bar of 0.40 and 0.38 for predicting no change", "work of separation": "an error in a change of 1.04 J/m², against a bar of 0.45 and 0.54 for predicting no change"}}, "known_limit": "Against measurements of liquid metals on crystals with a gap, this method's works of separation did worse than predicting no change. They are those of ideal, clean faces, and can be many times the measured ones, above all on diamond, SiC and nitrides. Our DFT code often warns that a k-mesh, which is shifted off Γ, lacks the crystal's symmetry. For 107 bulk crystals with that warning, the HSE06 gaps were within 0.1 eV of VASP's. Its effect on the slabs is untested.", "warnings": ["Nothing tests how far the two crystals would react in time, or whether this interface could be grown. Other faces, endings or oxygen contents can give very different values."], "caution": "Some of these results are doubtful; see the notes after them.", "substrate": {"formula": "ZnAl2S4", "space_group": "Fd-3m", "lattice_lengths_A": [9.982, 9.982, 9.982], "face": "(100)", "cells_in_the_ending": 1, "outer_planes_before_relaxing": "AlS₂, Zn at 1.3 Å, Al₂S₄ at 2.6 Å (the cut goes through a plane of Al₂S₄, and leaves it partly filled, with AlS₂)", "on_the_relaxed_bare_face": "each element's outermost atom lies at a depth of 0.0 Å for S, 0.9 Å for Al and 1.8 Å for Zn", "hse06_gap_eV": 3.41, "r2scan_rvv10_gap_without_spin_orbit_coupling_eV": 2.87, "spin_orbit_coupling_included": true, "bare_ionisation_energy_eV": 7.74, "bare_electron_affinity_eV": 4.33}, "film": {"formula": "HfSiS", "space_group": "P4/nmm", "lattice_lengths_A": [3.515, 3.515, 7.999], "face": "(001)", "cells_in_the_ending": 1, "outer_planes_before_relaxing": "S, Hf at 0.9 Å", "on_the_relaxed_bare_face": "each element's outermost atom lies at a depth of 0.0 Å for S, 1.0 Å for Hf and 3.1 Å for Si", "note": "The lattice lengths are the unstrained crystal's, and the bare levels the strained film's.", "bare_work_function_eV": 4.72}, "fit": "4 cells of HfSiS(001) on 1 of ZnAl₂S₄(100), with [010] along [011], in 49.8 Å² and 104 atoms; the film is strained by +0.4% and +0.4% in the plane and −0.1% along its normal", "values": {"electron_barrier_eV": 0.72, "hole_barrier_eV": 2.69, "work_of_separation_J_per_m2": 0.36, "shortest_distance_across_A": 2.42, "interface_dipole_eV": -0.34}, "standard_errors": {}, "definitions": {"electron_barrier_eV": "The substrate's conduction edge less the Fermi level.", "hole_barrier_eV": "The Fermi level less the substrate's valence edge.", "work_of_separation_J_per_m2": "The energy to part the interface into two relaxed slabs, with the film still strained.", "shortest_distance_across_A": "The shortest distance between an atom of the substrate and one of the film.", "interface_dipole_eV": "How far joining raises the film's levels against the substrate's, from where a common vacuum level puts them."}, "search": ["the learned potential PET-MAD, with D3's dispersion, relaxed 32 placings, and has a work of separation of 0.37 J/m² for this one", "ZnAl₂S₄ ends, before relaxing and in one cell of its face, in AlS₂, Zn at 1.3 Å, Al₂S₄ at 2.6 Å (the cut goes through a plane of Al₂S₄, and leaves it partly filled, with AlS₂)", "HfSiS ends, before relaxing and in one cell of its face, in S, Hf at 0.9 Å"], "other_endings": [], "bonding": "shortest distance across 2.42 Å (S–Al, the film's atom first); contacts within 1.17 times their covalent radii and 0.7 Å of both atoms' shortest: S–Al 2.0 per nm² at 2.42 Å, Hf–S 2.0 per nm² at 2.94 Å", "structure": {"cell_A": [[7.058, 0.0, 0.0], [0.0, 7.058, 0.0], [0.0, 0.0, 50.4]], "symbols": "S Al S Zn S S Al Al S S Zn S S Al Al S S Zn S S Al Al S S Zn S S Al Al S S Zn S S Al Al S S Zn S S Al Al S S Zn S S Al Al S S Zn S Al S S Hf Si Si Hf S S Hf Si Si Hf S S Hf Si Si Hf S S Hf Si Si Hf S S Hf Si Si Hf S S Hf Si Si Hf S S Hf Si Si Hf S S Hf Si Si Hf S", "substrate_atoms": 56, "positions_from_the_learned_potential_A": [[6.51, 1.68, 6.78], [5.41, 0.06, 7.66], [4.13, 5.44, 7.22], [6.99, 2.8, 8.64], [1.98, 0.06, 9.48], [5.21, 0.1, 9.91], [3.44, 1.74, 10.07], [3.59, 5.37, 9.48], [5.11, 3.47, 9.87], [1.87, 3.52, 9.73], [0.28, 0.05, 11.01], [3.5, 5.2, 12.09], [3.48, 1.97, 12.33], [1.73, 3.62, 12.25], [5.27, 3.6, 12.25], [0.01, 1.94, 12.35], [7.05, 5.22, 12.34], [3.53, 7.06, 13.51], [5.42, 3.53, 14.66], [1.63, 3.53, 14.66], [-0.0, 5.29, 14.75], [-0.0, 1.76, 14.75], [1.63, 7.06, 14.85], [5.42, 7.06, 14.85], [3.53, 3.53, 16.0], [7.06, 1.63, 17.16], [7.06, 5.42, 17.16], [5.29, -0.0, 17.25], [1.76, -0.0, 17.25], [3.53, 5.42, 17.34], [3.53, 1.63, 17.34], [7.06, 3.53, 18.5], [1.89, -0.0, 19.65], [5.16, -0.0, 19.65], [3.53, 1.76, 19.75], [3.53, 5.29, 19.75], [5.16, 3.53, 19.84], [1.89, 3.53, 19.84], [0.0, -0.0, 20.99], [3.53, 5.21, 22.18], [3.54, 1.93, 22.16], [1.76, 3.59, 22.24], [5.27, 3.6, 22.23], [7.04, 1.95, 22.18], [7.05, 5.2, 22.41], [3.72, 0.05, 23.51], [5.42, 3.53, 24.72], [1.58, 3.48, 24.64], [7.04, 5.38, 24.9], [6.99, 1.71, 24.43], [1.67, 0.08, 24.78], [5.47, 0.07, 24.98], [3.49, 2.87, 25.74], [0.39, 5.36, 27.2], [1.8, 7.02, 27.1], [3.35, 1.5, 27.49], [3.52, 1.68, 43.62], [5.29, 3.44, 42.64], [3.52, 3.44, 40.53], [5.28, 1.68, 40.53], [3.52, 1.68, 38.41], [5.29, 3.44, 37.52], [3.52, 1.68, 35.59], [5.29, 3.44, 34.7], [3.52, 3.44, 32.58], [5.28, 1.68, 32.58], [3.54, 1.7, 30.39], [5.3, 3.45, 29.47], [7.05, 1.68, 43.62], [1.76, 3.44, 42.64], [7.05, 3.44, 40.53], [1.76, 1.68, 40.53], [7.05, 1.68, 38.41], [1.76, 3.44, 37.52], [7.05, 1.68, 35.59], [1.76, 3.44, 34.7], [7.05, 3.45, 32.59], [1.76, 1.68, 32.57], [7.02, 1.7, 30.49], [1.74, 3.46, 29.56], [3.52, 5.21, 43.62], [5.29, 6.97, 42.64], [3.52, 6.97, 40.53], [5.28, 5.21, 40.53], [3.52, 5.21, 38.41], [5.29, 6.97, 37.52], [3.52, 5.21, 35.59], [5.29, 6.97, 34.7], [3.52, 6.98, 32.57], [5.29, 5.21, 32.59], [3.55, 5.18, 30.49], [5.3, 6.95, 29.52], [7.05, 5.21, 43.62], [1.76, 6.97, 42.64], [7.05, 6.97, 40.53], [1.76, 5.21, 40.53], [7.05, 5.21, 38.41], [1.76, 6.97, 37.52], [7.05, 5.21, 35.59], [1.76, 6.97, 34.7], [7.05, 6.97, 32.58], [1.75, 5.21, 32.58], [7.03, 5.19, 30.44], [1.75, 6.96, 29.57]], "relaxed_positions_A": [[6.51, 1.68, 6.78], [5.41, 0.06, 7.66], [4.13, 5.44, 7.22], [6.99, 2.8, 8.64], [1.98, 0.06, 9.48], [5.21, 0.1, 9.91], [3.44, 1.74, 10.07], [3.59, 5.37, 9.48], [5.11, 3.47, 9.87], [1.87, 3.52, 9.73], [0.28, 0.05, 11.01], [3.5, 5.2, 12.09], [3.48, 1.97, 12.33], [1.73, 3.62, 12.25], [5.27, 3.6, 12.25], [0.01, 1.94, 12.35], [7.05, 5.22, 12.34], [3.53, 7.06, 13.51], [5.42, 3.53, 14.66], [1.63, 3.53, 14.66], [0.0, 5.29, 14.75], [0.0, 1.76, 14.75], [1.63, 7.06, 14.85], [5.42, 7.06, 14.85], [3.53, 3.53, 16.0], [7.06, 1.63, 17.16], [7.06, 5.42, 17.16], [5.29, 0.0, 17.25], [1.76, 0.0, 17.25], [3.53, 5.42, 17.34], [3.53, 1.63, 17.34], [7.06, 3.53, 18.5], [1.89, 0.0, 19.65], [5.16, 0.0, 19.65], [3.53, 1.76, 19.75], [3.53, 5.29, 19.75], [5.16, 3.53, 19.84], [1.89, 3.53, 19.84], [0.0, 0.0, 20.99], [3.53, 5.21, 22.18], [3.54, 1.93, 22.16], [1.76, 3.58, 22.25], [5.28, 3.6, 22.25], [7.04, 1.95, 22.19], [7.05, 5.2, 22.4], [3.69, 0.05, 23.53], [5.43, 3.51, 24.73], [1.59, 3.48, 24.64], [7.05, 5.38, 24.92], [7.0, 1.7, 24.45], [1.67, 0.08, 24.8], [5.48, 0.07, 24.96], [3.49, 2.86, 25.77], [0.38, 5.36, 27.2], [1.8, 7.01, 27.18], [3.34, 1.49, 27.51], [3.52, 1.67, 43.69], [5.28, 3.44, 42.71], [3.51, 3.44, 40.6], [5.28, 1.68, 40.6], [3.52, 1.67, 38.48], [5.28, 3.44, 37.59], [3.52, 1.67, 35.66], [5.28, 3.44, 34.77], [3.52, 3.43, 32.62], [5.27, 1.67, 32.62], [3.53, 1.69, 30.43], [5.29, 3.45, 29.52], [7.05, 1.67, 43.69], [1.75, 3.44, 42.71], [7.04, 3.44, 40.6], [1.75, 1.68, 40.6], [7.05, 1.67, 38.48], [1.75, 3.44, 37.59], [7.05, 1.67, 35.66], [1.75, 3.44, 34.77], [7.05, 3.44, 32.63], [1.76, 1.67, 32.62], [7.02, 1.7, 30.51], [1.73, 3.45, 29.59], [3.52, 5.2, 43.69], [5.28, 6.97, 42.71], [3.51, 6.97, 40.6], [5.28, 5.2, 40.6], [3.52, 5.2, 38.48], [5.28, 6.97, 37.59], [3.52, 5.2, 35.66], [5.28, 6.97, 34.77], [3.52, 6.97, 32.62], [5.28, 5.2, 32.63], [3.54, 5.17, 30.51], [5.3, 6.95, 29.55], [7.05, 5.2, 43.69], [1.75, 6.97, 42.71], [7.04, 6.97, 40.6], [1.75, 5.2, 40.6], [7.05, 5.2, 38.48], [1.75, 6.97, 37.59], [7.05, 5.2, 35.66], [1.75, 6.97, 34.77], [7.05, 6.97, 32.62], [1.75, 5.2, 32.63], [7.02, 5.18, 30.48], [1.74, 6.96, 29.6]], "largest_force_eV_per_A": 0.051}, "notes_on_the_results": {"warnings": ["ZnAl₂S₄'s bare levels, and so the dipole, are those of its partly filled plane, and may be far from a real surface's. So may the line-up, where the crystals hardly bond.", "HfSiS has few states at its Fermi level, which its faces, strain or doping can therefore move, and it's calculated without spin–orbit coupling."]}, "run_times": ["structure search with the learned potential PET-MAD and D3 (104 atoms): 198 s on 16 vCPUs (AMD EPYC).", "r²SCAN+rVV10 potentials and edges of a bulk crystal in our DFT code (14 atoms): 11 s on 16 vCPUs (Intel Xeon).", "HSE06 band edges of a bulk crystal in our DFT code (14 atoms): 12 s on 16 vCPUs (AMD EPYC).", "r²SCAN+rVV10 relaxation of a slab in our DFT code, 3 runs (48 to 104 atoms): 34 to 150 s each on 16 vCPUs (AMD EPYC).", "r²SCAN+rVV10 single point of a slab in our DFT code (104 atoms): 433 s on 60 vCPUs (Intel Xeon).", "r²SCAN+rVV10 single point of a slab in our DFT code, 2 runs (48 to 56 atoms): 74 to 270 s each on 16 vCPUs (Intel Xeon)."]}